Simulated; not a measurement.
{"formula": "NaAcTe2", "space_group": "R-3m", "property": "orbital make-up of the electronic states", "method": {"name": "r²SCAN+rVV10, with Löwdin's projections of the states", "program": "our DFT code", "known_error": "In our tests on 61 crystals, our DFT code and VASP agreed within 0.05 eV on a centre and 1 point on a share nine times in ten, but another choice of orbitals often changes a share by 10 to 60% of itself, and typically moves a centre by 0.1 eV, or by 0.3 for an early metal's d and 0.7 for a metal's p."}, "notes": ["Our DFT code projects the states on free atoms' orbitals, made orthogonal by Löwdin's method, and our own script averages over energy, so counts and shares are approximate.", "A shell's centre is the mean energy of the middle 80% of its filled states, over all its element's atoms, and its marks are the means around their 10% and 90% points. Its count includes its share of the bonds, so a formally empty shell has one too.", "Energies are from the valence-band top, and states are counted down to −12 eV, or −17 for Ac 6d, Te 5s and Te 5p. A shell may have gaps between its marks, so its centre is a mean and needn't be a level. Weight in a distant band can pull a mark far out, and the centre too.", "The shares of the highest filled and the lowest empty state are means over any states that are degenerate with them. Those within 0.3 eV can differ, since a flatter band nearby can outweigh that state.", "The rest of the states lies in shells that aren't named, such as most elements' outer s, or in no orbital, as between the atoms. Most metals' empty p shells aren't projected on, so their neighbours' counts and shares take in part of that weight.", "The d shell of Ac is wide enough to take in part of the neighbours' states, so its weight in the filled states can be too high.", "The f shell of Ac is empty in the free atom, so its count is mixed in from other states, and its weight in the filled states depends much on the projection.", "These states are calculated without spin–orbit coupling, which would split Te 5p.", "The remaining notes are on the crystal's structure and ground state.", "The gap in r²SCAN+rVV10 is typically 20 to 30% too narrow, by our tests.", "With spin–orbit coupling a gap in r²SCAN+rVV10 is usually too narrow, so it needn't be nearer the real one than the gap without."], "values": {"filled_shells": {"Ac 6d": {"electrons_per_atom": 1.9, "centre_eV": null, "lower_mark_eV": null, "upper_mark_eV": -0.8}, "Ac 5f": {"electrons_per_atom": 0.4, "centre_eV": -1.9, "lower_mark_eV": -9.3, "upper_mark_eV": -0.4}, "Te 5s": {"electrons_per_atom": 1.7, "centre_eV": -9.64, "lower_mark_eV": -10.0, "upper_mark_eV": -9.3}, "Te 5p": {"electrons_per_atom": 4.7, "centre_eV": -1.27, "lower_mark_eV": -2.3, "upper_mark_eV": -0.4}}, "shares_within_0.3_eV_of_the_valence_band_top_percent": {"Te 5p": 88, "Ac 5f": 8, "Ac 6d": 2, "the rest": 2}, "shares_within_0.3_eV_of_the_conduction_band_bottom_percent": {"Ac 6d": 81, "Te 5p": 9, "Ac 5f": 2, "the rest": 9}, "shares_of_the_highest_filled_state_percent": {"Te 5p": 86, "Ac 5f": 11, "Te 5s": 1, "the rest": 2}, "shares_of_the_lowest_empty_state_percent": {"Ac 6d": 84, "Te 5p": 7, "the rest": 8}}, "structure": {"cell": {"a": 4.748, "c": 22.317}, "sites": [["Na", "3a", 0, 0, 0], ["Ac", "3b", 0, 0, 0.5], ["Te", "6c", 0, 0, 0.2511]], "relaxed_in": "r²SCAN+rVV10", "starting_structure": "a guess, made by putting other elements into a structure that a learned potential had relaxed, and scaling its cell"}, "ground_state": {"method": "r²SCAN+rVV10", "program": "our DFT code", "energy_above_hull_meV_per_atom": 0, "magnetic_order": "none"}, "notes_on_the_results": {"notes": ["Part of Ac 6d lies far down, among the s bands, which pull its lower mark down to −9.7 eV, and can pull its centre too, which comes out at −2.46 eV, so neither is given as a value."]}, "run_times": {"this_property": ["Our DFT code, r²SCAN+rVV10 single point with density of states (4 atoms, 6×6×6 k-mesh, 14×14×14 k-mesh for the density of states): 13 s on 16 vCPUs (Intel Xeon)."]}}